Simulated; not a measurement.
{"formula": "Y2CmN3", "space_group": "P-3m1", "property": "Bader charges", "method": {"name": "r²SCAN, with Bader's analysis of the density", "program": "our DFT code", "known_error": "In our tests on over 100 crystals, our DFT code's and VASP's mean charges of an element differed by 0.01 e in the median, and by about 0.3 e at most, in perchlorates, where our DFT code's match a calculation with all the electrons."}, "notes": ["Sites are numbered by element in the order of the structure's list, and are given only where an element's atoms differ by 0.05 e or more.", "A Bader charge is not an oxidation state: in a salt it's usually smaller, and in an alloy it also counts how the atoms share the space.", "Our own script averages the atoms' charges, and gives any maximum of the density on a bond between two like atoms of a non-metal or metalloid to those atoms.", "Electrons between the atoms, as in an electride, count as an atom's unless the density has a maximum there.", "The values leave out spin–orbit coupling.", "The remaining notes are on the crystal's structure and ground state.", "Nearly all the compounds of Cm from which the hull is built are copies of like elements' compounds, so a missing competing phase is likelier than usual.", "r²SCAN can choose the wrong magnetic order in a metal."], "caution": "The crystal's structure or ground state is in some doubt; see the notes after the results.", "values": {"mean_charges_e": {"Y": 1.97, "Cm": 1.75, "N": -1.89}, "charges_of_unlike_sites_e": {"N1": -1.97, "N2": -1.85}, "mean_basin_volumes_Å3": {"Y": 13.1, "Cm": 17.4, "N": 15.7}}, "structure": {"cell": {"a": 3.493, "c": 8.578}, "sites": [["Y", "2d", "1/3", "2/3", 0.3363], ["Cm", "1a", 0, 0, 0], ["N", "1b", 0, 0, 0.5], ["N", "2d", "1/3", "2/3", 0.828]], "relaxed_in": "r²SCAN", "starting_structure": "a guess, made by putting other elements into another crystal's structure, with its cell estimated from like compounds, by learned potentials and a fit to DFT's volumes"}, "ground_state": {"method": "r²SCAN", "program": "our DFT code", "energy_above_hull_meV_per_atom": 11, "magnetic_order": "ferromagnetic", "kind_of_order_is_decided_in_this_method": false}, "notes_on_the_results": {"notes": ["The remaining notes are on the crystal's structure and ground state.", "The magnetic order is undecided, since the lowest states are too close to rank with confidence.", "The ground state's bands, in r²SCAN, touch or overlap only slightly, and that functional can close a real gap."]}, "run_times": {"this_property": ["Our DFT code, r²SCAN single point with Bader charges (6 atoms, 1,152 k-points, spin-polarised): 55 s on 4 vCPUs (Intel Xeon)."]}}